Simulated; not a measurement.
{"material": "amorphous Si₆₁Mg₃₉ oxide", "family": "silicate, aluminate and oxynitride glasses", "design": {"Al": 0, "Mg": 39, "Sr": 0, "La": 0, "Y": 0, "Sc": 0, "Ta": 0, "Ti": 0, "nitrogen": 0}, "nominal_atomic_percent": {"Si": 23.37, "Mg": 14.94, "O": 61.69}, "method": "One small cell of this glass, which a learned potential quenched from the melt. r²SCAN in the DFT code relaxed the atoms without spin, in a cell whose volume the potential had set, and HSE06 was run on the result. A gap lies between a cell's highest filled and lowest empty levels at Γ, so tail and defect states count. The formation energy is from the elements' crystals and O₂ and N₂ molecules, with no correction. The quench is many orders of magnitude faster than any real melt's, and the glass has no hydrogen or pores, so a deposited film may be denser or lighter. This composition may crystallise or unmix when it is really melted.", "check_against_measurements": "None of these values has been checked against measurements.", "atoms_in_the_cell": {"Mg": 12, "O": 50, "Si": 19}, "shows_crystalline_order": false, "formation_energy_ev_per_atom": -2.911, "r2scan_gap_ev": 4.471, "hse06_gap_ev": 5.593, "relaxation": {"converged": true, "steps": 5, "energy_change_ev": -0.08, "largest_force_left_ev_per_angstrom": 0.021}, "structure_from_the_learned_potential": {"cubic_cell_side_angstrom": 10.247, "positions_angstrom": {"Mg": [[4.935, 1.854, 4.648], [1.499, 8.891, 1.335], [0.642, 9.701, 4.063], [7.085, 9.545, 9.92], [9.513, 3.575, 9.517], [3.929, 6.28, 1.168], [5.939, 0.098, 2.214], [9.422, 8.149, 9.322], [6.449, 4.143, 0.743], [8.199, 2.705, 3.689], [9.519, 1.789, 6.429], [8.275, 6.945, 4.163]], "O": [[6.329, 4.419, 7.009], [6.974, 5.725, 4.768], [3.591, 6.425, 3.418], [8.208, 0.127, 5.961], [0.564, 5.509, 8.682], [8.156, 6.567, 2.045], [9.929, 1.916, 8.327], [6.831, 8.514, 4.773], [7.454, 0.615, 3.492], [9.976, 4.987, 0.78], [6.526, 9.829, 8.118], [4.579, 1.432, 2.76], [4.468, 8.943, 3.847], [5.842, 6.014, 0.897], [3.738, 0.811, 9.888], [0.562, 7.474, 0.323], [1.284, 10.242, 9.676], [9.713, 5.393, 3.547], [9.537, 3.406, 5.343], [5.592, 0.225, 5.787], [4.696, 3.012, 0.74], [4.451, 4.773, 5.284], [9.192, 8.751, 4.059], [6.251, 0.938, 0.417], [2.231, 2.35, 1.668], [3.227, 8.927, 8.424], [6.428, 3.104, 4.681], [10.196, 2.024, 0.477], [4.621, 7.961, 6.324], [1.772, 8.333, 3.397], [7.352, 2.008, 7.174], [8.997, 10.014, 9.75], [10.081, 2.661, 2.977], [2.432, 1.119, 7.63], [7.886, 3.944, 2.05], [2.265, 6.881, 7.015], [0.768, 0.242, 2.244], [10.124, 7.857, 7.613], [0.08, 5.767, 6.026], [3.44, 8.191, 1.505], [7.527, 3.718, 9.314], [2.554, 9.389, 5.944], [3.831, 4.013, 2.888], [7.682, 7.52, 9.832], [1.82, 4.623, 4.536], [3.151, 1.726, 5.191], [0.68, 0.761, 5.553], [5.308, 2.506, 8.577], [2.387, 5.481, 0.438], [6.508, 8.629, 1.511]], "Si": [[6.661, 3.242, 8.027], [7.98, 9.699, 4.461], [6.871, 0.458, 6.898], [3.347, 4.948, 4.128], [10.112, 0.879, 9.54], [3.298, 8.027, 3.113], [0.201, 4.633, 4.859], [8.976, 5.118, 2.1], [0.699, 1.82, 1.966], [0.941, 5.934, 0.03], [3.123, 8.244, 6.946], [0.667, 6.529, 7.319], [5.317, 8.901, 5.228], [2.702, 0.15, 8.869], [6.115, 4.555, 5.374], [2.218, 0.785, 6.03], [5.054, 1.726, 9.971], [6.991, 7.187, 0.993], [3.75, 2.616, 2.077]]}}, "structure_relaxed_by_dft": {"cubic_cell_side_angstrom": 10.247, "positions_angstrom": {"Mg": [[4.93, 1.848, 4.619], [1.476, 8.895, 1.361], [0.631, 9.662, 4.109], [7.104, 9.547, 9.88], [9.531, 3.589, 9.518], [3.938, 6.33, 1.12], [5.98, 0.121, 2.174], [9.449, 8.145, 9.282], [6.459, 4.161, 0.739], [8.195, 2.716, 3.68], [9.534, 1.787, 6.437], [8.222, 6.953, 4.15]], "O": [[6.348, 4.429, 6.991], [6.924, 5.735, 4.739], [3.578, 6.389, 3.383], [8.201, 0.152, 5.948], [0.565, 5.528, 8.703], [8.166, 6.585, 2.043], [9.953, 1.944, 8.334], [6.799, 8.528, 4.765], [7.454, 0.627, 3.475], [9.98, 4.997, 0.793], [6.509, 9.836, 8.098], [4.587, 1.397, 2.73], [4.409, 8.914, 3.898], [5.856, 6.03, 0.881], [3.782, 0.781, 9.875], [0.566, 7.49, 0.317], [1.301, 0.023, 9.711], [9.692, 5.402, 3.571], [9.516, 3.402, 5.349], [5.585, 0.246, 5.773], [4.688, 3.011, 0.727], [4.428, 4.764, 5.296], [9.16, 8.749, 4.077], [6.286, 0.969, 0.388], [2.221, 2.32, 1.694], [3.183, 8.904, 8.453], [6.412, 3.114, 4.666], [10.171, 2.023, 0.502], [4.644, 7.965, 6.386], [1.744, 8.292, 3.426], [7.358, 2.019, 7.174], [9.016, 10.014, 9.704], [10.077, 2.685, 2.986], [2.437, 1.107, 7.626], [7.88, 3.969, 2.059], [2.31, 6.844, 7.022], [0.736, 0.234, 2.29], [10.19, 7.876, 7.579], [0.11, 5.726, 6.056], [3.418, 8.193, 1.534], [7.54, 3.733, 9.3], [2.563, 9.373, 5.962], [3.862, 3.948, 2.93], [7.711, 7.524, 9.815], [1.811, 4.582, 4.503], [3.15, 1.691, 5.165], [0.687, 0.756, 5.564], [5.314, 2.526, 8.566], [2.391, 5.488, 0.458], [6.503, 8.638, 1.48]], "Si": [[6.669, 3.257, 8.017], [7.95, 9.706, 4.462], [6.865, 0.476, 6.885], [3.345, 4.926, 4.118], [10.122, 0.894, 9.55], [3.264, 7.995, 3.134], [0.203, 4.616, 4.86], [8.981, 5.133, 2.111], [0.68, 1.817, 1.993], [0.952, 5.95, 0.047], [3.129, 8.232, 6.97], [0.708, 6.528, 7.323], [5.289, 8.909, 5.255], [2.7, 0.148, 8.875], [6.088, 4.563, 5.362], [2.23, 0.771, 6.032], [5.069, 1.737, 9.953], [7.011, 7.197, 0.972], [3.747, 2.595, 2.067]]}}, "run_times": ["a learned potential's quench at 7 K/ps in LAMMPS, 4 melts to a run, 4 runs (399 to 402 atoms): 3,053 to 4,544 s each on 4 vCPUs (AMD EPYC).", "a learned potential's quench of 6 small cells in LAMMPS (81 atoms): 184 s on 4 vCPUs (AMD EPYC).", "r²SCAN relaxation, 6 runs (78 to 81 atoms): 29 to 46 s each on 16 vCPUs (Intel Xeon).", "r²SCAN single point, 6 runs (78 to 81 atoms): 7 to 11 s each on 16 vCPUs (Intel Xeon).", "HSE06 single point, 6 runs (78 to 81 atoms): 17 to 38 s each on 16 vCPUs (Intel Xeon)."]}